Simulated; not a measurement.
{"formula": "In4B6O15", "space_group": "R3", "property": "effective masses", "method": {"name": "r²SCAN without spin–orbit coupling or phonons, as the bare bands' conductivity masses, averaged over each edge's carriers at 300 K", "program": "The DFT code and BoltzTraP2 26.3.1", "known_error": "We have no test on bands as narrow as its holes', whose masses depend strongly on the functional, and whose real carriers often hop as small polarons, while in our tests the electrons' masses of 12 semiconductors were 8% off HSE06's."}, "notes": ["A carrier's mass is the harmonic mean over directions.", "The distance to the next band is the least at one k-point, among the states within 0.1 eV of the edge.", "Coordinates of k are in the reciprocal axes of the conventional cell.", "The remaining notes are on the crystal's structure and ground state.", "The gap in r²SCAN is typically 20 to 30% too narrow, by our tests."], "structure": {"cell": {"a": 13.006, "c": 6.748}, "sites": [["In", "3a", 0, 0, 0], ["In", "9b", 0.0396, 0.7803, 0.0624], ["B", "9b", 0.1783, 0.051, 0.3234], ["B", "9b", 0.1884, 0.7168, 0.3219], ["O", "9b", 0.0447, 0.1476, 0.2064], ["O", "9b", 0.0753, 0.6871, 0.276], ["O", "9b", 0.1483, 0.1262, 0.8433], ["O", "9b", 0.1599, 0.0493, 0.5267], ["O", "9b", 0.1837, 0.7878, 0.9009]], "relaxed_in": "r²SCAN", "starting_structure": "a guess, made by putting other elements into another crystal's structure, and relaxing or resizing it with learned potentials"}, "values": {"electron_mass_mₑ": 0.56, "electron_masses_by_direction_mₑ": {"in the ab plane": 0.56, "along c": 0.55}, "electron_density_of_states_mass_mₑ": 0.55, "effective_density_of_conduction_states_at_300_K_per_cm3": 1e+19, "conduction_bottom_at": "Γ", "distance_to_the_next_conduction_band_eV": 2.04, "hole_mass_mₑ": 3.8, "hole_masses_by_direction_mₑ": {"in the ab plane": 5.2, "along c": 2.6}, "hole_density_of_states_mass_mₑ": 5.5, "effective_density_of_valence_states_at_300_K_per_cm3": 3.2e+20, "valence_top_at": "near zone-boundary point k = (1, 0, 0)", "distance_to_the_next_valence_band_eV": 0.25}, "ground_state": {"method": "r²SCAN", "program": "dft", "energy_above_hull_meV_per_atom": 100, "magnetic_order": "none"}, "run_times": {"this_property": ["r²SCAN single point with band energies, 5 runs (25 atoms, 32 k-points): from 13 s (bands at 32 k-points) to 62 s (bands at 320 k-points) on 16 vCPUs, summing to 2.5 min.", "r²SCAN single point with band energies (25 atoms, 32 k-points, bands at 1 k-point): 14 s on 4 vCPUs (AMD EPYC).", "BoltzTraP2, band interpolation and Boltzmann transport (25 atoms, 5 bands, 323 irreducible k-points): 4 s on 4 vCPUs (AMD EPYC).", "Together these used 42 vCPU-minutes."]}}